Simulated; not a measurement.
{"series": "Adsorption of SiMe3Cl on GaN(0001)", "what_changes": "how the surface is ended", "about": "These values are gathered from the members' own records, and the series may have further members that aren't given here. A pair of members is compared in the methods that have both. The methods disagree on it if two put it in opposite orders, each by more than any stated margin, and it's otherwise too close to tell if one is within that margin. Signs are counted likewise. A percentage is null where the mean size is within the margin. Agreement between methods doesn't show that they're right.", "quantities": [{"quantity": "adsorption energy, in eV", "methods_and_checks": ["Plane-wave PAW DFT, with one adsorbate in a periodic slab's cell. A learned potential proposed the poses, r²SCAN+rVV10 relaxed the best, and the other functionals took its lowest structure, which they relaxed again on metals and left as it was elsewhere, so another form may be lower in them. Each value is for the lowest structure found in which the adsorbate stays whole, counted from the clean slab and the free adsorbate, and is negative for binding. A member that reacted in every start, or in effect in its lowest structure, is missing. Reactions weren't searched for and no barrier was calculated, so a member with no remark on a lower product may be only metastable too. Members can also differ in their cell, as each one's coverage shows, and unlike surfaces in their slab's thickness and in how fully they're ended."], "members": [{"member": "GaN(0001), with three Cl for every four top Ga atoms", "note": "1.0 per nm²; no bond to the surface; its class is unchecked against measurements", "r²SCAN+rVV10": -0.36, "rev-vdW-DF2": -0.33, "RPBE-D3": -0.34, "HSE06-D3": -0.45, "ωB97M-V": -0.42}, {"member": "GaN(0001), with three F for every four top Ga atoms", "note": "1.0 per nm²; Cl bonded to the surface's Ga at 2.35 Å, with 9 Ga–F bonds of the slab opened; the search also met a lower product of a reaction, at -2.13 eV in r²SCAN+rVV10; its class is unchecked against measurements", "r²SCAN+rVV10": -1.39, "rev-vdW-DF2": -1.06, "RPBE-D3": -1.24, "HSE06-D3": -1.66, "ωB97M-V": -1.28}, {"member": "GaN(0001), with H on three in four of the top Ga atoms", "note": "1.0 per nm²; Cl bonded to the surface's Ga at 2.51 Å; the search also met a lower product of a reaction, at -1.26 eV in r²SCAN+rVV10; its class is unchecked against measurements", "r²SCAN+rVV10": -1.04, "rev-vdW-DF2": -0.84, "RPBE-D3": -0.82, "HSE06-D3": -1.18, "ωB97M-V": -1.16}, {"member": "GaN(0001), with NH₂ on three in four of the top Ga atoms and NH₃ on the rest", "note": "1.0 per nm²; no bond to the surface; its class is unchecked against measurements", "r²SCAN+rVV10": -0.44, "rev-vdW-DF2": -0.38, "RPBE-D3": -0.42, "HSE06-D3": -0.48, "ωB97M-V": -0.47}, {"member": "GaN(0001), with OH on three in four of the top Ga atoms and H₂O on the rest", "note": "1.0 per nm²; hydrogen-bonded; counted from a metastable form of the clean slab; the search also met a lower product of a reaction, at -1.34 eV in r²SCAN+rVV10; its class is unchecked against measurements", "r²SCAN+rVV10": -0.45, "rev-vdW-DF2": -0.39, "RPBE-D3": -0.41, "HSE06-D3": -0.48, "ωB97M-V": -0.46}], "agreement": {"margin": 0.05, "all methods": {"on_each_member's_sign": {"agree": 5, "disagree": 0}, "on_each_pair's_order": {"agree": 7, "disagree": 0, "too_close_to_tell": 3}}, "rev-vdW-DF2 against r²SCAN+rVV10": {"on_each_member's_sign": {"agree": 5, "disagree": 0}, "on_each_pair's_order": {"agree": 8, "disagree": 0, "too_close_to_tell": 2}, "mean_difference": 0.136, "mean_absolute_difference_as_percent_of_the_mean_size": 18.5, "mean_absolute_difference_in_changes_between_members_as_percent_of_their_mean_size": 27.8}, "RPBE-D3 against r²SCAN+rVV10": {"on_each_member's_sign": {"agree": 5, "disagree": 0}, "on_each_pair's_order": {"agree": 9, "disagree": 0, "too_close_to_tell": 1}, "mean_difference": 0.09, "mean_absolute_difference_as_percent_of_the_mean_size": 12.2, "mean_absolute_difference_in_changes_between_members_as_percent_of_their_mean_size": 19.9}, "HSE06-D3 against r²SCAN+rVV10": {"on_each_member's_sign": {"agree": 5, "disagree": 0}, "on_each_pair's_order": {"agree": 7, "disagree": 0, "too_close_to_tell": 3}, "mean_difference": -0.114, "mean_absolute_difference_as_percent_of_the_mean_size": 15.5, "mean_absolute_difference_in_changes_between_members_as_percent_of_their_mean_size": 21.8}, "ωB97M-V against r²SCAN+rVV10": {"on_each_member's_sign": {"agree": 5, "disagree": 0}, "on_each_pair's_order": {"agree": 7, "disagree": 0, "too_close_to_tell": 3}, "mean_difference": -0.022, "mean_absolute_difference_as_percent_of_the_mean_size": 9.0, "mean_absolute_difference_in_changes_between_members_as_percent_of_their_mean_size": 19.2}}}]}